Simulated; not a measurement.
{"film": "amorphous In–Zn oxide (In:Zn = 2:1)", "defect": "an oxygen vacancy", "series": "Oxygen vacancies in amorphous In–Zn oxide (In:Zn = 2:1), from site to site", "method": "Plane-wave PAW DFT in our DFT code, at the one k-point (¼, ¼, ¼) and at the film's own fixed lattice. r²SCAN found the structures, with the middle of a smooth cutoff at 330 eV in the searches and then at 540 eV. HSE06, DD-PBE0 and HISS are single points at those structures, at 510 eV. DD-PBE0 has 1/ε∞ = 0.246 of exact exchange, by the film's calculated ε∞, and HISS is a double range-separated hybrid. An even number of electrons was relaxed without spin, and then tested for a lower magnetic state in r²SCAN, but in the hybrids only at saddles with a narrow gap. \"HSE06, relaxed\" is no single point, but has each structure converged again in HSE06. At each charge DFT relaxed starting structures about the site, and for a full shell that stayed there a learned potential proposed more. The lowest form at the site was taken, which needn't be the lowest in the cell. Where hops were searched, it then settled, step by step, into any lower minimum that it reaches with its electrons kept, either over less than 0.2 eV or, if that minimum is no hop away, by a way no higher than its lowest hop. Values are for the settled form unless they say otherwise. A vacancy lies at that O site of the perfect film which is left over when all O are matched to those by the least movement, so it can move while trapped electrons stay on some of the same metals. An ionised one often settles at another site, and its main level then includes that move. Annealing, which wasn't done, would let an ionised one find lower sites and the glass close up further about it, and so raise its levels. A hop moves an O or H by over 1.5 Å to another site, or changes what an H is bonded to. It keeps any trapped electrons at every minimum and saddle on its way, and in r²SCAN has a barrier back of at least 0.15 eV. Its barrier is r²SCAN's highest saddle over the start, with no zero-point energy or correction for images. Where it has several, those within 0.1 eV of that one were tested too, and some lower ones, as where its prefactor is large. Its rate adds the waiting time over any of them that lengthens the wait by a quarter or more in some method. An untested one may still be the slowest. A rate is along that one way, and counts no time in any minimum but the start. A hop's end may fall further. A single hop may be undone, so these aren't the activation energies of diffusion. Climbing-image nudged elastic bands (NEBs) ran towards the likeliest neighbouring minima. A saddle was sought at each hump, and any that converged was relaxed down both sides, until saddles, or NEBs with no hump, joined the two ends, or a few rounds had run. The lowest hops found are given, with each sort of end in turn. Rates are from harmonic transition-state theory with quantum modes and no thermal expansion, times Skodje and Truhlar's tunnelling factor for a parabolic barrier. A prefactor is one saddle's rate divided by exp(−barrier/kT), so it includes the zero-point energy, which the barrier leaves out. Every method's rate has r²SCAN's prefactor, in which any other mode within 15 cm⁻¹ of zero counts as 15. The modes are the whole cell's, at the lower cutoff. Structures and charges are r²SCAN's. In, Ga and Zn count as bonded to O within 2.65, 2.35 and 2.5 Å, and to H within 2.45, 2.2 and 2.25. A bond to O is broken or made if it passes that by 0.15 Å on both sides. Coordinates are in Å from the O, the vacant site, the H or the middle of two H.", "film's_making": "The film is modelled by 8 cubic, periodic and stoichiometric cells of 168 atoms, with no surface and no hydrogen of their own. A learned potential cooled each from a melt, at 30 K/ps from 1,900 to 700 K, at no pressure. Most compositions were cooled more slowly, but those like this one then tend to crystallise. r²SCAN relaxed the cells to zero pressure, though a cube keeps a shear stress of about 1 GPa, and aged them: it put a vacancy (neutral, and +2) or a proton at each O, or a hydride beside each metal atom, relaxed, undid that and relaxed again, and kept any form that was over 0.04 eV lower with no O–O or metal–metal bond. A wider search can still find lower ones. A sputtered or ALD film isn't made so, and its structure may differ.", "known_errors": "At 34 sites r²SCAN's search was repeated with twice the effort and another seed. Of their 50 lowest barriers, 37 stayed within 0.05 eV. The rest moved by a median of 24%, and three several-fold, mostly as the defect began in another form. At the full cutoff and with opposite finite differences, 12 hops' r²SCAN prefactors moved by 0.08 of a decade (root mean square; 20%), but the harmonic approximation itself wasn't tested. Converged again in cells eight times as large, in r²SCAN at the lower cutoff, 61 barriers moved by 0.10 eV (root mean square; 12% of their mean), and most where the defect rearranges the film widely. Nine more had saddles whose filled level lay over r²SCAN's conduction edge or within 0.3 eV of it, and at least four of those ionised. Even with their electrons kept at the defect, the nine fell by 25% on average (17% in HSE06 at those structures), and two by over 75%. At the same structures, 31 r²SCAN barriers differed in VASP by 0.05 eV (root mean square; 6%). Against the RPA at the same structures, 36 barriers of defects with H were on average 12% lower in r²SCAN, and 7 to 8% in HSE06 and DD-PBE0, while HISS's scattered by 12%. For 24 of bare vacancies, the root mean square difference was 5% in HSE06 and DD-PBE0, 10% in r²SCAN and 14% in HISS. ", "lab_check": "We found no measured barrier or rate that is known to be this defect's, so these values are unchecked. Models of films' anneals and transistors' drift that were built on like calculations have missed their tests against measurements.", "cell": {"atoms": "In48 Zn24 O96", "side_Å": 13.02, "film's_density_g/cm³": 6.48}, "site": "cell 4, site 160 (In4Zn), an O that was chosen at random, apart from its cell's others", "charges": [{"charge": "+2", "start": {"vacant_O_site_in_the_perfect_film": {"its_metals_(and_how_many_O_each_has)": "Zn at 2.08 Å (5 O), In at 2.17 Å (5 O), In at 2.26 Å (5 O), In at 2.40 Å (6 O), In at 2.43 Å (6 O)", "Bader_charge_e": -1.31, "electron's_potential_energy_over_the_mean_at_O_eV": -0.06}}, "search": "19 relaxations at neighbouring places, 52 NEBs and 51 saddles", "hops": [{"hop": "the vacancy moves", "saddles_on_the_way": 2, "at_the_highest": "a rearrangement on the way", "film's_change": {"furthest_move": "Zn by 1.80 Å", "move_over_0.5_Å": "1 Zn, 3 O and 1 In", "bonds_broken": "2 In–O and 3 Zn–O", "bonds_made": "1 In–O and 3 Zn–O"}, "saddle": {"its_unstable_mode_moves_most": "Zn", "moving_O's_metals": "Zn at 2.00 Å (4 O), In at 2.01 Å (4 O), In at 2.17 Å (6 O)", "atoms_within_3.5_Å_of_the_moving_O_xyz": "O 0.00 0.00 0.00; Zn -0.74 1.80 -0.47; In 0.27 -0.47 1.94; In -0.22 -0.90 -1.96; O -0.95 1.14 -2.24; O 2.22 1.33 -1.81; O -1.52 0.18 2.81; Zn 3.09 0.07 -0.84; O -1.61 -2.53 -1.42; O 1.29 -2.54 -1.92; O 0.47 3.38 -0.46; O -2.54 2.32 0.36", "imaginary_wavenumber_cm⁻¹": 68}, "end": {"metals_about_the_emptied_site": "In4"}, "end_over_the_start_eV": {"r²SCAN": -0.16, "HSE06": -0.11, "DD-PBE0": -0.11, "HISS": -0.03, "HSE06, relaxed": -0.12}, "barrier_eV": {"r²SCAN": 0.27, "HSE06": 0.37, "DD-PBE0": 0.37, "HISS": 0.48, "HSE06, relaxed": 0.37}, "barrier's_range_across_methods": {"eV": 0.21, "percent_of_their_mean": 56}, "zero-point_change_eV": -0.03, "rates": {"100 °C": {"prefactor_THz": 28.0, "log10_of_the_rate_per_second": {"r²SCAN": 9.8, "HSE06": 8.4, "DD-PBE0": 8.5, "HISS": 7.0, "HSE06, relaxed": 8.5}, "range_in_decades": 2.8}, "250 °C": {"prefactor_THz": 26.0, "log10_of_the_rate_per_second": {"r²SCAN": 10.8, "HSE06": 9.8, "DD-PBE0": 9.9, "HISS": 8.8, "HSE06, relaxed": 9.9}, "range_in_decades": 2.0}, "400 °C": {"prefactor_THz": 25.0, "log10_of_the_rate_per_second": {"r²SCAN": 11.4, "HSE06": 10.6, "DD-PBE0": 10.6, "HISS": 9.8, "HSE06, relaxed": 10.6}, "range_in_decades": 1.5}}}, {"hop": "the vacancy moves", "saddles_on_the_way": 1, "film's_change": {"furthest_move": "O by 2.18 Å", "move_over_0.5_Å": "5 O, 1 In and 1 Zn", "bonds_broken": "3 In–O and 1 Zn–O", "bonds_made": "5 In–O"}, "saddle": {"its_unstable_mode_moves_most": "O", "moving_O's_metals": "Zn at 1.89 Å (4 O), In at 2.00 Å (4 O), In at 2.51 Å (5 O)", "atoms_within_3.5_Å_of_the_moving_O_xyz": "O 0.00 0.00 0.00; Zn -0.07 1.43 -1.23; In 0.89 -0.71 1.64; In -1.38 1.48 1.48; O -0.93 -0.19 2.62; O -1.94 2.00 -0.56; O -0.19 0.55 -2.90; In 0.43 -1.48 -2.81; O -3.24 -0.55 0.69; O 1.17 2.92 -1.21; O 0.21 2.71 2.09", "imaginary_wavenumber_cm⁻¹": 99}, "end": {"metals_about_the_emptied_site": "In2Zn2"}, "end_over_the_start_eV": {"r²SCAN": 0.37, "HSE06": 0.37, "DD-PBE0": 0.37, "HISS": 0.25, "HSE06, relaxed": 0.37}, "barrier_eV": {"r²SCAN": 0.77, "HSE06": 0.8, "DD-PBE0": 0.8, "HISS": 0.84, "HSE06, relaxed": 0.79}, "barrier's_range_across_methods": {"eV": 0.07, "percent_of_their_mean": 9}, "zero-point_change_eV": 0.01, "rates": {"100 °C": {"prefactor_THz": 2.9, "log10_of_the_rate_per_second": {"r²SCAN": 2.1, "HSE06": 1.7, "DD-PBE0": 1.7, "HISS": 1.2, "HSE06, relaxed": 1.8}, "range_in_decades": 0.9}, "250 °C": {"prefactor_THz": 3.1, "log10_of_the_rate_per_second": {"r²SCAN": 5.1, "HSE06": 4.8, "DD-PBE0": 4.8, "HISS": 4.4, "HSE06, relaxed": 4.9}, "range_in_decades": 0.7}, "400 °C": {"prefactor_THz": 3.2, "log10_of_the_rate_per_second": {"r²SCAN": 6.8, "HSE06": 6.5, "DD-PBE0": 6.5, "HISS": 6.2, "HSE06, relaxed": 6.6}, "range_in_decades": 0.5}}}, {"hop": "the vacancy moves", "saddles_on_the_way": 2, "film's_change": {"furthest_move": "O by 2.06 Å", "move_over_0.5_Å": "9 O, 2 Zn and 2 In", "bonds_broken": "4 In–O and 6 Zn–O", "bonds_made": "5 In–O and 4 Zn–O"}, "saddle": {"its_unstable_mode_moves_most": "O", "moving_O's_metals": "In at 2.03 Å (5 O), In at 2.05 Å (4 O), Zn at 2.33 Å (5 O)", "atoms_within_3.5_Å_of_the_moving_O_xyz": "O 0.00 0.00 0.00; In -0.84 1.64 0.84; In 1.75 -1.06 0.04; Zn 0.39 1.18 -1.97; In -1.55 -1.84 1.16; O -1.42 1.91 -1.48; O -2.69 -0.74 -0.34; O 0.80 -2.53 1.10; O 2.05 -0.69 -1.94; O 0.73 2.94 1.18; O -1.08 1.37 3.04", "imaginary_wavenumber_cm⁻¹": 175}, "end": {"metals_about_the_emptied_site": "In3"}, "end_over_the_start_eV": {"r²SCAN": 0.32, "HSE06": 0.44, "DD-PBE0": 0.43, "HISS": 0.53, "HSE06, relaxed": 0.43}, "barrier_eV": {"r²SCAN": 1.13, "HSE06": 1.28, "DD-PBE0": 1.27, "HISS": 1.46, "HSE06, relaxed": 1.26}, "barrier's_range_across_methods": {"eV": 0.33, "percent_of_their_mean": 26}, "zero-point_change_eV": -0.05, "rates": {"100 °C": {"prefactor_THz": 480.0, "log10_of_the_rate_per_second": {"r²SCAN": -0.6, "HSE06": -2.6, "DD-PBE0": -2.5, "HISS": -5.1, "HSE06, relaxed": -2.4}, "range_in_decades": 4.5}, "250 °C": {"prefactor_THz": 420.0, "log10_of_the_rate_per_second": {"r²SCAN": 3.7, "HSE06": 2.3, "DD-PBE0": 2.4, "HISS": 0.5, "HSE06, relaxed": 2.5}, "range_in_decades": 3.2}, "400 °C": {"prefactor_THz": 400.0, "log10_of_the_rate_per_second": {"r²SCAN": 6.1, "HSE06": 5.0, "DD-PBE0": 5.1, "HISS": 3.6, "HSE06, relaxed": 5.2}, "range_in_decades": 2.5}}}]}], "note_on_the_runs": "A run of rough relaxations has up to four, with the time of all and the steps of the longest.", "run_times": ["rough r²SCAN relaxations of a search, in our DFT code, 6 runs (167 atoms): 330 to 562 s each on 4 vCPUs (AMD EPYC).", "rough r²SCAN bands, with their saddles and descents, in our DFT code, 52 runs (167 atoms): 80 to 877 s each on 8 vCPUs (AMD EPYC, Intel Xeon).", "r²SCAN saddle search and single point, in our DFT code, 3 runs (167 atoms): 198 to 479 s each on 8 vCPUs (AMD EPYC, Intel Xeon).", "single points in HSE06, DD-PBE0, HISS, with the search for lower states, in our DFT code (167 atoms): 41 s on one H100.", "HSE06 saddle search and single point, in our DFT code (167 atoms): 29 s on one H100.", "r²SCAN relaxation and single point, in our DFT code, 3 runs (167 atoms): 140 to 156 s each on 8 vCPUs (AMD EPYC).", "single points in HSE06, DD-PBE0, HISS, with the search for lower states, in our DFT code, 5 runs (167 atoms): 37 to 71 s each on one H200.", "HSE06 relaxation and single point, in our DFT code, 3 runs (167 atoms): 20 to 21 s each on one H200.", "the whole cell's rough r²SCAN force constants, by finite differences, in our DFT code, 3 runs (167 atoms): 173 to 204 s each on one H200.", "the whole cell's rough r²SCAN force constants, by finite differences, in our DFT code (167 atoms): 186 s on one H100.", "HSE06 saddle search and single point, in our DFT code, 2 runs (167 atoms): 25 to 26 s each on one H200."]}